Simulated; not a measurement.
{"formula": "Zr6RhGe2", "space_group": "P-62m", "property": "Bader charges", "method": {"name": "r²SCAN, with Bader's analysis of the density", "program": "our DFT code", "known_error": "In our tests on over 100 crystals, our DFT code's and VASP's mean charges of an element differed by 0.01 e in the median, and by about 0.3 e at most, in perchlorates, where our DFT code's match a calculation with all the electrons."}, "notes": ["A Bader charge is not an oxidation state: in a salt it's usually smaller, and in an alloy it also counts how the atoms share the space.", "Our own script averages the atoms' charges, and gives any maximum of the density on a bond between two like atoms of a non-metal or metalloid to those atoms.", "Electrons between the atoms, as in an electride, count as an atom's unless the density has a maximum there."], "values": {"mean_charges_e": {"Zr": 1.03, "Rh": -2.36, "Ge": -1.9}, "mean_basin_volumes_Å3": {"Zr": 17.4, "Rh": 25.5, "Ge": 25.7}}, "structure": {"cell": {"a": 7.637, "c": 3.587}, "sites": [["Zr", "3f", 0.4124, 0, 0], ["Zr", "3g", 0.7425, 0, 0.5], ["Rh", "1a", 0, 0, 0], ["Ge", "2d", "1/3", "2/3", 0.5]], "relaxed_in": "r²SCAN", "starting_structure": "a guess, made by putting other elements into a known structure and scaling its cell"}, "ground_state": {"method": "r²SCAN", "program": "our DFT code", "energy_above_hull_meV_per_atom": 51, "magnetic_order": "none"}, "run_times": {"this_property": ["Our DFT code, r²SCAN single point with Bader charges (9 atoms, 686 k-points): 36 s on 4 vCPUs (AMD EPYC)."]}}